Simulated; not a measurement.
{"series": "Adsorption of the methylaluminium chlorides on amorphous HfO₂ with 6.7 OH per nm², beyond DFT", "what_changes": "the number of Cl", "about": "These values are gathered from the members' own records, and the series may have further members that aren't given here. A pair of members is compared in the methods that have both. The methods disagree on it if two put it in opposite orders, each by more than any stated margin, and it's otherwise too close to tell if one is within that margin. Signs are counted likewise. A percentage is null where the mean size is within the margin. Agreement between methods doesn't show that they're right.", "quantities": [{"quantity": "adsorption energy, in eV", "methods_and_checks": ["Plane-wave PAW DFT, with one adsorbate in a periodic slab's cell. A learned potential proposed the poses, r²SCAN+rVV10 relaxed the best, and the other functionals took its lowest structure, which they relaxed again on metals and left as it was elsewhere, so another form may be lower in them. Each value is for the lowest structure found in which the adsorbate stays whole, counted from the clean slab and the free adsorbate, and is negative for binding. A member that reacted in every start, or in effect in its lowest structure, is missing. Reactions weren't searched for and no barrier was calculated, so a member with no remark on a lower product may be only metastable too. Members can also differ in their cell, as each one's coverage shows, and unlike surfaces in their slab's thickness and in how fully they're ended. The methods beyond DFT are single points on r²SCAN+rVV10's structures. The RPA takes the whole slab and PBEsol's orbitals, and rSE adds renormalised single excitations. A CCSD(T)-corrected value is RPA+rSE's on the slab, or failing that r²SCAN+rVV10's, plus CCSD(T)'s difference from it on a capped cluster."], "members": [{"member": "AlMe3", "note": "0.8 per nm²; Al bonded to the surface's O at 1.81 Å, with 1 Hf–O bond of the slab opened; counted from the monomer, though its vapour can be largely dimers; in r²SCAN+rVV10 its class is unchecked against measurements; in RPA+rSE its class is unchecked against measurements", "RPA+rSE": -1.64, "RPA": -1.46, "r²SCAN+rVV10": -1.72, "rev-vdW-DF2": -1.45, "RPBE-D3": -1.35, "HSE06-D3": -1.69, "ωB97M-V": -1.65}, {"member": "AlMe2Cl", "note": "0.8 per nm²; Al bonded to the surface's O at 1.83 Å, hydrogen-bonded; counted from the monomer, though its vapour can be largely dimers; in r²SCAN+rVV10 its class is unchecked against measurements; in RPA+rSE its class is unchecked against measurements", "RPA+rSE": -2.05, "RPA": -1.92, "r²SCAN+rVV10": -2.18, "rev-vdW-DF2": -1.88, "RPBE-D3": -1.82, "HSE06-D3": -2.29, "ωB97M-V": -2.12}, {"member": "AlCl3", "note": "0.8 per nm²; Al bonded to the surface's O at 1.75 Å, hydrogen-bonded, with 1 O–H bond of the slab opened, reaching below the outermost atoms; counted from the monomer, though its vapour can be largely dimers; in r²SCAN+rVV10 its class is unchecked against measurements; in RPA+rSE its class is unchecked against measurements", "RPA+rSE": -2.81, "RPA": -2.68, "r²SCAN+rVV10": -2.95, "rev-vdW-DF2": -2.64, "RPBE-D3": -2.47, "HSE06-D3": -3.13, "ωB97M-V": -2.9}], "agreement": {"margin": 0.05, "all methods": {"on_each_member's_sign": {"agree": 3, "disagree": 0}, "on_each_pair's_order": {"agree": 3, "disagree": 0}}, "RPA against RPA+rSE": {"on_each_member's_sign": {"agree": 3, "disagree": 0}, "on_each_pair's_order": {"agree": 3, "disagree": 0}, "mean_difference": 0.147, "mean_absolute_difference_as_percent_of_the_mean_size": 6.8, "mean_absolute_difference_in_changes_between_members_as_percent_of_their_mean_size": 4.3}, "r²SCAN+rVV10 against RPA+rSE": {"on_each_member's_sign": {"agree": 3, "disagree": 0}, "on_each_pair's_order": {"agree": 3, "disagree": 0}, "mean_difference": -0.117, "mean_absolute_difference_as_percent_of_the_mean_size": 5.4, "mean_absolute_difference_in_changes_between_members_as_percent_of_their_mean_size": 5.1}, "rev-vdW-DF2 against RPA+rSE": {"on_each_member's_sign": {"agree": 3, "disagree": 0}, "on_each_pair's_order": {"agree": 3, "disagree": 0}, "mean_difference": 0.177, "mean_absolute_difference_as_percent_of_the_mean_size": 8.2, "mean_absolute_difference_in_changes_between_members_as_percent_of_their_mean_size": 1.7}, "RPBE-D3 against RPA+rSE": {"on_each_member's_sign": {"agree": 3, "disagree": 0}, "on_each_pair's_order": {"agree": 3, "disagree": 0}, "mean_difference": 0.287, "mean_absolute_difference_as_percent_of_the_mean_size": 13.2, "mean_absolute_difference_in_changes_between_members_as_percent_of_their_mean_size": 9.4}, "HSE06-D3 against RPA+rSE": {"on_each_member's_sign": {"agree": 3, "disagree": 0}, "on_each_pair's_order": {"agree": 3, "disagree": 0}, "mean_difference": -0.203, "mean_absolute_difference_as_percent_of_the_mean_size": 9.4, "mean_absolute_difference_in_changes_between_members_as_percent_of_their_mean_size": 23.1}, "ωB97M-V against RPA+rSE": {"on_each_member's_sign": {"agree": 3, "disagree": 0}, "on_each_pair's_order": {"agree": 3, "disagree": 0}, "mean_difference": -0.0567, "mean_absolute_difference_as_percent_of_the_mean_size": 2.6, "mean_absolute_difference_in_changes_between_members_as_percent_of_their_mean_size": 6.8}}}]}